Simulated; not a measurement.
{"series": "Diffusion of C in place of Si, with one Si vacancy, along interfaces of TiSi2 (C54)", "what_changes": "the liner or cap", "about": "These values are gathered from the members' own records, and the series may have further members that aren't given here. A pair of members is compared in the methods that have both. The methods disagree on it if two put it in opposite orders, each by more than any stated margin, and it's otherwise too close to tell if one is within that margin. Signs are counted likewise. A percentage is null where the mean size is within the margin. Agreement between methods doesn't show that they're right.", "quantities": [{"quantity": "migration barrier in the easiest direction, in eV", "methods_and_checks": ["r²SCAN forms and saddles in the DFT code, from a learned potential's search, with the other methods as single points on those structures, scaled to their own lattices. They're at 0 K, with one defect in a small periodic cell. Each migration barrier counts from the lowest state in its own cell, so an interface that binds the mover can have a higher one than the crystal and still carry more. A migration barrier leaves out the cost of forming the defect. Antisites weren't sought beside a guest, while one of the host's own defects stands for any small group that was found with that atom less or more. Guests weren't tried inside the liner or cap. This sort missed its lab check, of activation energies along wires' interfaces. Differences between liners or caps were off by 0.39 eV, or 128% of their measured size. Real liners and caps are often amorphous, and ours are crystals."], "members": [{"member": "coherent interface of C54 TiSi2(001) with O-terminated α-quartz SiO2(0001)", "note": "For C in place of Si, with one Si vacancy, at the interface: in its lowest form the two sides have sheared by 0.4 Å, which one defect couldn't do to a wide interface, so its energy depends on the cell's coverage.", "r²SCAN": 2.5, "PBEsol": 2.47, "RPBE": 2.38}, {"member": "coincidence interface of C54 TiSi2(001) with Si-terminated 3C-SiC(111)", "note": "For C in place of Si, with one Si vacancy, at the interface: in its lowest form the two sides have sheared by 0.4 Å, which one defect couldn't do to a wide interface, so its energy depends on the cell's coverage. The clean interface already has Ti on a site of the crystal's Si (0.8 Å from the plane) and Si on a site of the crystal's Ti (1.4 Å from the plane). Sites here are named by their atoms in the clean cell. So a guest or vacancy in such an atom's place is really on the other sublattice, and its binding includes that antisite's removal, while the other element in its place restores the crystal's order.", "r²SCAN": 2.35, "PBEsol": 1.79, "RPBE": 2.05}, {"member": "coincidence interface of C54 TiSi2(001) with Ti-terminated TiN(111)", "note": "For C in place of Si, with one Si vacancy, at the interface: in r²SCAN and RPBE, the cell without the defect is magnetic, which may be an artefact. For C in place of Si, with one Si vacancy, at the interface: the final single point at its lowest form is magnetic, which lowers it by 0.14 eV in r²SCAN, and it wasn't relaxed in that state. For C in place of Si, with one Si vacancy, at the interface: the final single point at its highest point along [110] is magnetic, which lowers it by 0.23 eV in r²SCAN and 0.05 eV in RPBE, and it wasn't relaxed in that state. At the interface a lone Si vacancy's lowest form has antisites in r²SCAN. Those weren't sought systematically beside the guest, so the pair may be only metastable, and its values don't compare with that vacancy's.", "r²SCAN": 3.55, "PBEsol": 3.49, "RPBE": 3.31}], "agreement": {"margin": 0.05, "all methods": {"on_each_member's_sign": {"agree": 3, "disagree": 0}, "on_each_pair's_order": {"agree": 3, "disagree": 0}}, "PBEsol against r²SCAN": {"on_each_member's_sign": {"agree": 3, "disagree": 0}, "on_each_pair's_order": {"agree": 3, "disagree": 0}, "mean_difference": -0.217, "mean_absolute_difference_as_percent_of_the_mean_size": 7.7, "mean_absolute_difference_in_changes_between_members_as_percent_of_their_mean_size": 44.2}, "RPBE against r²SCAN": {"on_each_member's_sign": {"agree": 3, "disagree": 0}, "on_each_pair's_order": {"agree": 3, "disagree": 0}, "mean_difference": -0.22, "mean_absolute_difference_as_percent_of_the_mean_size": 7.9, "mean_absolute_difference_in_changes_between_members_as_percent_of_their_mean_size": 15.0}}}, {"quantity": "segregation energy of the lowest state, in eV (negative where it's bound)", "methods_and_checks": ["r²SCAN forms and saddles in the DFT code, from a learned potential's search, with the other methods as single points on those structures, scaled to their own lattices. They're at 0 K, with one defect in a small periodic cell. Each migration barrier counts from the lowest state in its own cell, so an interface that binds the mover can have a higher one than the crystal and still carry more. A migration barrier leaves out the cost of forming the defect. Antisites weren't sought beside a guest, while one of the host's own defects stands for any small group that was found with that atom less or more. Guests weren't tried inside the liner or cap. This sort missed its lab check, of activation energies along wires' interfaces. Differences between liners or caps were off by 0.39 eV, or 128% of their measured size. Real liners and caps are often amorphous, and ours are crystals. "], "members": [{"member": "coherent interface of C54 TiSi2(001) with O-terminated α-quartz SiO2(0001)", "note": "For C in place of Si, with one Si vacancy, at the interface: in its lowest form the two sides have sheared by 0.4 Å, which one defect couldn't do to a wide interface, so its energy depends on the cell's coverage.", "r²SCAN": -3.88, "PBEsol": -4.31, "RPBE": -4.04}, {"member": "coincidence interface of C54 TiSi2(001) with Si-terminated 3C-SiC(111)", "note": "For C in place of Si, with one Si vacancy, at the interface: in its lowest form the two sides have sheared by 0.4 Å, which one defect couldn't do to a wide interface, so its energy depends on the cell's coverage. The clean interface already has Ti on a site of the crystal's Si (0.8 Å from the plane) and Si on a site of the crystal's Ti (1.4 Å from the plane). Sites here are named by their atoms in the clean cell. So a guest or vacancy in such an atom's place is really on the other sublattice, and its binding includes that antisite's removal, while the other element in its place restores the crystal's order.", "r²SCAN": -3.16, "PBEsol": -2.85, "RPBE": -2.95}, {"member": "coincidence interface of C54 TiSi2(001) with Ti-terminated TiN(111)", "note": "For C in place of Si, with one Si vacancy, at the interface: in r²SCAN and RPBE, the cell without the defect is magnetic, which may be an artefact. For C in place of Si, with one Si vacancy, at the interface: the final single point at its lowest form is magnetic, which lowers it by 0.14 eV in r²SCAN, and it wasn't relaxed in that state. For C in place of Si, with one Si vacancy, at the interface: the final single point at its highest point along [110] is magnetic, which lowers it by 0.23 eV in r²SCAN and 0.05 eV in RPBE, and it wasn't relaxed in that state. At the interface a lone Si vacancy's lowest form has antisites in r²SCAN. Those weren't sought systematically beside the guest, so the pair may be only metastable, and its values don't compare with that vacancy's.", "r²SCAN": -3.72, "PBEsol": -3.69, "RPBE": -3.49}], "agreement": {"margin": 0.05, "all methods": {"on_each_member's_sign": {"agree": 3, "disagree": 0}, "on_each_pair's_order": {"agree": 3, "disagree": 0}}, "PBEsol against r²SCAN": {"on_each_member's_sign": {"agree": 3, "disagree": 0}, "on_each_pair's_order": {"agree": 3, "disagree": 0}, "mean_difference": -0.03, "mean_absolute_difference_as_percent_of_the_mean_size": 7.2, "mean_absolute_difference_in_changes_between_members_as_percent_of_their_mean_size": 102.8}, "RPBE against r²SCAN": {"on_each_member's_sign": {"agree": 3, "disagree": 0}, "on_each_pair's_order": {"agree": 3, "disagree": 0}, "mean_difference": 0.0933, "mean_absolute_difference_as_percent_of_the_mean_size": 5.6, "mean_absolute_difference_in_changes_between_members_as_percent_of_their_mean_size": 54.2}}}, {"quantity": "migration barrier in the easiest direction less the perfect crystal's, in eV", "methods_and_checks": ["r²SCAN forms and saddles in the DFT code, from a learned potential's search, with the other methods as single points on those structures, scaled to their own lattices. They're at 0 K, with one defect in a small periodic cell. Each migration barrier counts from the lowest state in its own cell, so an interface that binds the mover can have a higher one than the crystal and still carry more. A migration barrier leaves out the cost of forming the defect. Antisites weren't sought beside a guest, while one of the host's own defects stands for any small group that was found with that atom less or more. Guests weren't tried inside the liner or cap. This sort missed its lab check, of activation energies along wires' interfaces. Differences between liners or caps were off by 0.39 eV, or 128% of their measured size. Real liners and caps are often amorphous, and ours are crystals."], "members": [{"member": "coherent interface of C54 TiSi2(001) with O-terminated α-quartz SiO2(0001)", "note": "For C in place of Si, with one Si vacancy, at the interface: in its lowest form the two sides have sheared by 0.4 Å, which one defect couldn't do to a wide interface, so its energy depends on the cell's coverage.", "r²SCAN": 1.16, "PBEsol": 1.24, "RPBE": 1.26}, {"member": "coincidence interface of C54 TiSi2(001) with Si-terminated 3C-SiC(111)", "note": "For C in place of Si, with one Si vacancy, at the interface: in its lowest form the two sides have sheared by 0.4 Å, which one defect couldn't do to a wide interface, so its energy depends on the cell's coverage. The clean interface already has Ti on a site of the crystal's Si (0.8 Å from the plane) and Si on a site of the crystal's Ti (1.4 Å from the plane). Sites here are named by their atoms in the clean cell. So a guest or vacancy in such an atom's place is really on the other sublattice, and its binding includes that antisite's removal, while the other element in its place restores the crystal's order.", "r²SCAN": 1.01, "PBEsol": 0.57, "RPBE": 0.94}, {"member": "coincidence interface of C54 TiSi2(001) with Ti-terminated TiN(111)", "note": "For C in place of Si, with one Si vacancy, at the interface: in r²SCAN and RPBE, the cell without the defect is magnetic, which may be an artefact. For C in place of Si, with one Si vacancy, at the interface: the final single point at its lowest form is magnetic, which lowers it by 0.14 eV in r²SCAN, and it wasn't relaxed in that state. For C in place of Si, with one Si vacancy, at the interface: the final single point at its highest point along [110] is magnetic, which lowers it by 0.23 eV in r²SCAN and 0.05 eV in RPBE, and it wasn't relaxed in that state. At the interface a lone Si vacancy's lowest form has antisites in r²SCAN. Those weren't sought systematically beside the guest, so the pair may be only metastable, and its values don't compare with that vacancy's.", "r²SCAN": 2.22, "PBEsol": 2.26, "RPBE": 2.2}], "agreement": {"margin": 0.05, "all methods": {"on_each_member's_sign": {"agree": 3, "disagree": 0}, "on_each_pair's_order": {"agree": 3, "disagree": 0}}, "PBEsol against r²SCAN": {"on_each_member's_sign": {"agree": 3, "disagree": 0}, "on_each_pair's_order": {"agree": 3, "disagree": 0}, "mean_difference": -0.107, "mean_absolute_difference_as_percent_of_the_mean_size": 12.8, "mean_absolute_difference_in_changes_between_members_as_percent_of_their_mean_size": 43.0}, "RPBE against r²SCAN": {"on_each_member's_sign": {"agree": 3, "disagree": 0}, "on_each_pair's_order": {"agree": 3, "disagree": 0}, "mean_difference": 0.00333, "mean_absolute_difference_as_percent_of_the_mean_size": 4.3, "mean_absolute_difference_in_changes_between_members_as_percent_of_their_mean_size": 14.0}}}, {"quantity": "activation energy of that mover's dilute flux in the easiest direction less the perfect crystal's, in eV (with the segregation energy counted)", "methods_and_checks": ["r²SCAN forms and saddles in the DFT code, from a learned potential's search, with the other methods as single points on those structures, scaled to their own lattices. They're at 0 K, with one defect in a small periodic cell. Each migration barrier counts from the lowest state in its own cell, so an interface that binds the mover can have a higher one than the crystal and still carry more. A migration barrier leaves out the cost of forming the defect. Antisites weren't sought beside a guest, while one of the host's own defects stands for any small group that was found with that atom less or more. Guests weren't tried inside the liner or cap. This sort missed its lab check, of activation energies along wires' interfaces. Differences between liners or caps were off by 0.39 eV, or 128% of their measured size. Real liners and caps are often amorphous, and ours are crystals. "], "members": [{"member": "coherent interface of C54 TiSi2(001) with O-terminated α-quartz SiO2(0001)", "note": "For C in place of Si, with one Si vacancy, at the interface: in its lowest form the two sides have sheared by 0.4 Å, which one defect couldn't do to a wide interface, so its energy depends on the cell's coverage.", "r²SCAN": -2.72, "PBEsol": -3.07, "RPBE": -2.78}, {"member": "coincidence interface of C54 TiSi2(001) with Si-terminated 3C-SiC(111)", "note": "For C in place of Si, with one Si vacancy, at the interface: in its lowest form the two sides have sheared by 0.4 Å, which one defect couldn't do to a wide interface, so its energy depends on the cell's coverage. The clean interface already has Ti on a site of the crystal's Si (0.8 Å from the plane) and Si on a site of the crystal's Ti (1.4 Å from the plane). Sites here are named by their atoms in the clean cell. So a guest or vacancy in such an atom's place is really on the other sublattice, and its binding includes that antisite's removal, while the other element in its place restores the crystal's order.", "r²SCAN": -2.15, "PBEsol": -2.28, "RPBE": -2.01}, {"member": "coincidence interface of C54 TiSi2(001) with Ti-terminated TiN(111)", "note": "For C in place of Si, with one Si vacancy, at the interface: in r²SCAN and RPBE, the cell without the defect is magnetic, which may be an artefact. For C in place of Si, with one Si vacancy, at the interface: the final single point at its lowest form is magnetic, which lowers it by 0.14 eV in r²SCAN, and it wasn't relaxed in that state. For C in place of Si, with one Si vacancy, at the interface: the final single point at its highest point along [110] is magnetic, which lowers it by 0.23 eV in r²SCAN and 0.05 eV in RPBE, and it wasn't relaxed in that state. At the interface a lone Si vacancy's lowest form has antisites in r²SCAN. Those weren't sought systematically beside the guest, so the pair may be only metastable, and its values don't compare with that vacancy's.", "r²SCAN": -1.5, "PBEsol": -1.43, "RPBE": -1.29}], "agreement": {"margin": 0.05, "all methods": {"on_each_member's_sign": {"agree": 3, "disagree": 0}, "on_each_pair's_order": {"agree": 3, "disagree": 0}}, "PBEsol against r²SCAN": {"on_each_member's_sign": {"agree": 3, "disagree": 0}, "on_each_pair's_order": {"agree": 3, "disagree": 0}, "mean_difference": -0.137, "mean_absolute_difference_as_percent_of_the_mean_size": 8.6, "mean_absolute_difference_in_changes_between_members_as_percent_of_their_mean_size": 34.4}, "RPBE against r²SCAN": {"on_each_member's_sign": {"agree": 3, "disagree": 0}, "on_each_pair's_order": {"agree": 3, "disagree": 0}, "mean_difference": 0.0967, "mean_absolute_difference_as_percent_of_the_mean_size": 6.4, "mean_absolute_difference_in_changes_between_members_as_percent_of_their_mean_size": 22.1}}}]}